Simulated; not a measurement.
{"title": "Electromigration barriers: the Ni adatom on NiSi(100)", "crystal": {"formula": "NiSi", "structure": "MnP type", "space group": "Pnma (62)"}, "face": "An ideal cut, bare and relaxed, with no search for a reconstruction or segregation. It has Si outermost. Of this plane's 3 ideal cuts it's the lowest in r²SCAN, at the exact composition. Those cuts are all between whole layers. A face with only part of its top layer wasn't among them, and can be lower.", "method": "Plane-wave PAW DFT, in a periodic supercell at 0 K, from structures that a learned potential proposed.", "no_result": "The clean face's cell of 90 atoms has an unstable vibration in r²SCAN, of 1.2i THz, so at 0 K it would distort, and its defects' energies aren't given. That is with 0.25 eV of smearing and k-points up to 0.26 Å⁻¹ apart. A slight instability can be an error of those or of the functional, and warmth can steady a real one. We chose this cut among ideal ones. ", "run_times": ["r²SCAN relaxation of the crystal, and its stresses in each functional, in the DFT code (8 atoms): 118 s on 16 vCPUs (AMD EPYC).", "r²SCAN relaxation of the clean face in the DFT code (15 atoms): 11 s on 16 vCPUs (AMD EPYC).", "r²SCAN relaxation (90 atoms): 45 s on 16 vCPUs (AMD EPYC).", "r²SCAN single point, with a search for lower electronic states, in the DFT code (90 atoms): 338 s on 16 vCPUs (AMD EPYC).", "PBEsol single point, with a search for lower electronic states, in the DFT code (90 atoms): 164 s on 16 vCPUs (AMD EPYC).", "RPBE single point, with a search for lower electronic states, in the DFT code (90 atoms): 185 s on 16 vCPUs (AMD EPYC).", "r²SCAN vibrations in the DFT code (90 atoms): 72 s on one H200."]}